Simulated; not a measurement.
{"subject": "a clean grain boundary", "material": "NiSi2 (fluorite)", "boundary": "Σ9 (221)[1-10] symmetric tilt boundary", "method": "Plane-wave PAW DFT in our DFT code, at 0 K, without vibrations or spin–orbit coupling. The cell is a periodic bicrystal of 78 atoms, with two equivalent boundaries about 12 Å apart. r²SCAN relaxed its atoms (to 0.01 eV/Å, from a shaken start in place of the program's test for saddles) and its third vector, with the other two held at r²SCAN's bulk lattice. The boundary's energy is the bicrystal's excess over the perfect crystal, on the same k-points in the plane. The work of separation is the energy to part one boundary into two faces in the same repeat, so it has no plastic work and no larger reconstruction. The faces are as the cut leaves them, and may keep part of the boundary. r²SCAN relaxed the faces on a coarser mesh, and their energy is on the bicrystal's. The values in PBEsol and RPBE are single points on r²SCAN's structures, scaled evenly to each method's own bulk volume. The bicrystal's mesh has 80 k-points, a Gaussian smearing of 0.15 eV is extrapolated to none, and the smooth cutoff's middle is 480 eV in r²SCAN, 450 eV in PBEsol and 450 eV in RPBE. The search for lower electronic states was on for these energies.", "search": "Potentials only proposed the structures. 1,011 trials, many with annealing, varied the grains' slide and the boundary's number of atoms, in repeats of up to 2 coincidence cells, at the crystal's own composition. Most ran on the learned potential NEP89, and the learned potential PET-MAD ranked the best. The first two searches, which were independent, ended on the same energy. r²SCAN relaxed 3 candidates, and this is the lowest that ended soundly, or the simplest within 0.003 J/m² plus 0.7% of it. The cut is the weakest that the potential found among 71 flat and wavy ones.", "lab_check": "Our energies of conducting compounds' boundaries have no lab check, as we found no usable measurement.", "our_tests": "These are of samples from all our crystals. Of 62 boundaries searched again, about three times as long and from other seeds, 4 fell by 3 to 5% in energy and no other by over 1%. In 30, grains 1.7 times as thick changed the energy by 1.3% on average (at most 6.5%), and the excess volume by 0.03 Å (10% of its mean). Relaxing 13 again, with no symmetry and the program's own tolerances and test for saddles, left 12 within 0.5%, while one grain of the other transformed. On six, VASP's r²SCAN was within 3% of our DFT code's in the work of separation, and in the energy within 4%, or 0.003 J/m² for a twin of 0.02.", "doubts": ["Its work of separation is an upper bound, as a larger repeat or a further search may find a weaker cut."], "geometry": {"relation": "The upper grain is the lower one turned by 180° about the boundary's normal.", "disorientation_deg": 38.9, "lower_grain's_directions": {"x": "[1-10]", "y": "[11-4]"}, "r²SCAN_lattice_constants_A": [5.386, 5.386, 5.386], "in_series": ["symmetric tilt about [1-10], at 141.1° (the tilt angle, which is 0° on (001))", "the misorientation of the (114) twin, on other planes through [1-10], at 90.0° (the plane's inclination to (114))"]}, "boundary_energy_J_m2": {"r²SCAN": 0.744, "PBEsol": 0.774, "RPBE": 0.617}, "work_of_separation_J_m2": {"r²SCAN": 1.67, "PBEsol": 1.84, "RPBE": 1.26}, "agreement": "The methods agree on the sign of the boundary's energy, and span 21% of r²SCAN's value. The methods agree on the sign of the work of separation, and span 35% of r²SCAN's value.", "r²SCAN_form": {"about": "A bond joins unlike atoms within 2.92 Å, so any between like atoms go uncounted. An atom is disturbed if its nearest shells, of twelve or more atoms, lie, as a root mean square, over a tenth of the shortest bond from their places in either grain. A hole's radius is the distance from its middle to the nearest nucleus. Counts are for one boundary.", "excess_volume_A3_per_A2": 0.24, "repeat_in_coincidence_cells": 1, "repeat's_area_A2": 43.5, "the_boundary's_plane_is": "no mirror or glide plane", "disturbed_atoms_per_nm2": 50.6, "net_bonds_missing_per_nm2": 9.2, "bonds_cut_in_separation_per_nm2": 9.2, "shortest_distances_A": {"bicrystal": {"Ni–Ni": 3.22, "Ni–Si": 2.21, "Si–Si": 2.32}, "bulk": {"Ni–Ni": 3.81, "Ni–Si": 2.33, "Si–Si": 2.69}}, "roomiest_hole's_radius_A": {"bicrystal": 2.54, "bulk": 2.33}}, "r²SCAN_sites": {"about": "The 12 most disturbed of the boundary's unlike sites, and then the bulk's.", "columns": ["element", "height_over_the_boundary_A", "in_each_repeat", "bonds", "shortest_bond_A", "mean_bond_A", "voronoi_volume_A3", "bader_charge_e"], "rows": [["Ni", 0.69, 1, 7, 2.21, 2.28, 11.5, -1.08], ["Ni", -0.65, 1, 7, 2.23, 2.29, 11.6, -1.02], ["Si", 0.73, 1, 4, 2.31, 2.41, 16.0, 0.44], ["Si", 0.24, 1, 3, 2.3, 2.32, 15.6, 0.39], ["Si", -0.27, 1, 3, 2.29, 2.31, 15.4, 0.41], ["Si", -0.75, 1, 4, 2.32, 2.41, 16.0, 0.41], ["Si", 2.01, 1, 3, 2.3, 2.33, 15.4, 0.28], ["Si", -2.03, 1, 3, 2.32, 2.33, 15.8, 0.3], ["Si", 1.12, 1, 4, 2.23, 2.28, 13.7, 0.55], ["Si", -1.19, 1, 4, 2.23, 2.28, 13.8, 0.56], ["Ni", -2.66, 1, 7, 2.22, 2.29, 11.8, -1.06], ["Ni", 2.54, 1, 7, 2.25, 2.3, 11.9, -0.99], ["Ni", "bulk", null, 8, 2.33, 2.33, 11.0, -0.98], ["Si", "bulk", null, 4, 2.33, 2.33, 14.0, 0.49]]}, "r²SCAN_other_forms": [{"repeat_in_coincidence_cells": 1, "boundary_energy_J_m2": 1.014, "excess_volume_A3_per_A2": 0.51}, {"repeat_in_coincidence_cells": 1, "boundary_energy_J_m2": 1.022, "excess_volume_A3_per_A2": 0.23}], "r²SCAN_structure": {"about": "The relaxed bicrystal, in Cartesian Å. One boundary lies at z = 11.91, and the other at about 0.", "cell": [[3.809, 0.0, 0.0], [0.0, 11.426, 0.0], [0.0, 0.0, 23.815]], "atoms": ["Si 1.90 2.21 0.24", "Ni 0.00 0.96 0.69", "Si 1.90 11.08 0.73", "Si 0.00 5.38 1.12", "Ni 1.90 4.16 1.46", "Si 0.00 2.90 1.84", "Si 1.90 8.44 2.01", "Ni 0.00 7.19 2.54", "Si 0.00 0.29 2.80", "Si 1.90 5.99 2.90", "Ni 1.90 10.43 3.16", "Si 0.00 9.17 3.64", "Si 1.90 3.51 3.70", "Ni 0.00 2.26 4.10", "Si 1.90 0.96 4.45", "Si 0.00 6.59 4.71", "Ni 1.90 5.34 5.18", "Si 1.90 9.81 5.43", "Si 0.00 4.08 5.55", "Ni 0.00 8.53 5.93", "Si 0.00 1.62 6.33", "Si 1.90 7.28 6.47", "Ni 1.90 0.36 6.68", "Si 0.00 10.52 7.12", "Si 1.90 4.73 7.42", "Ni 0.00 3.43 7.79", "Si 1.90 2.17 8.17", "Si 0.00 7.90 8.23", "Ni 1.90 6.66 8.77", "Si 1.90 11.11 8.95", "Si 0.00 5.37 9.12", "Ni 0.00 9.90 9.25", "Si 1.90 8.69 9.87", "Si 0.00 2.76 10.03", "Ni 1.90 1.50 10.40", "Si 0.00 0.24 10.72", "Si 1.90 6.01 11.15", "Ni 0.00 4.69 11.26", "Si 1.90 3.43 11.64", "Si 1.90 9.21 12.15", "Ni 0.00 10.47 12.60", "Si 1.90 0.35 12.64", "Si 0.00 6.04 13.03", "Ni 1.90 7.26 13.37", "Si 0.00 8.53 13.75", "Si 1.90 2.98 13.92", "Ni 0.00 4.23 14.44", "Si 0.00 11.13 14.71", "Si 1.90 5.44 14.81", "Ni 1.90 1.00 15.07", "Si 0.00 2.25 15.55", "Si 1.90 7.91 15.60", "Ni 0.00 9.16 16.01", "Si 1.90 10.47 16.36", "Si 0.00 4.84 16.61", "Ni 1.90 6.09 17.09", "Si 1.90 1.62 17.34", "Si 0.00 7.35 17.46", "Ni 0.00 2.89 17.84", "Si 0.00 9.81 18.24", "Si 1.90 4.15 18.38", "Ni 1.90 11.07 18.59", "Si 0.00 0.91 19.02", "Si 1.90 6.69 19.33", "Ni 0.00 7.99 19.70", "Si 1.90 9.26 20.08", "Si 0.00 3.52 20.14", "Ni 1.90 4.77 20.68", "Si 1.90 0.31 20.86", "Si 0.00 6.06 21.03", "Ni 0.00 1.52 21.16", "Si 1.90 2.73 21.78", "Si 0.00 8.66 21.94", "Ni 1.90 9.92 22.31", "Si 0.00 11.18 22.63", "Si 1.90 5.41 23.06", "Ni 0.00 6.74 23.16", "Si 1.90 8.00 23.55"]}, "run_times": ["search for the boundary's low forms, on the learned potential NEP89 (in LAMMPS) and the learned potential PET-MAD, 2 runs: 920 to 1,008 s each on 16 vCPUs (AMD EPYC).", "r²SCAN relaxation of the bulk, in our DFT code (3 atoms): 19 s on 16 vCPUs (AMD EPYC).", "r²SCAN relaxation of one form of the boundary, with single points of it and of the perfect crystal, in our DFT code, 3 runs (78 to 84 atoms): 286 to 337 s each on 16 vCPUs (AMD EPYC).", "r²SCAN single points of the bicrystal and the perfect crystal, in our DFT code, 3 runs (78 to 84 atoms): 594 to 895 s each on 16 vCPUs (AMD EPYC, Intel Xeon).", "search for the weakest cut, on the learned potential PET-MAD (78 atoms): 72 s on 16 vCPUs (Intel Xeon).", "r²SCAN relaxation and single point of the cleaved cell, in our DFT code (78 atoms): 598 s on 16 vCPUs (AMD EPYC).", "PBEsol relaxation of the bulk, in our DFT code (3 atoms): 17 s on 16 vCPUs (AMD EPYC).", "PBEsol single points of the bicrystal and the perfect crystal, in our DFT code (78 atoms): 282 s on 16 vCPUs (AMD EPYC).", "PBEsol single point of the cleaved cell, in our DFT code (78 atoms): 832 s on 16 vCPUs (Intel Xeon).", "RPBE relaxation of the bulk, in our DFT code (3 atoms): 24 s on 16 vCPUs (AMD EPYC).", "RPBE single points of the bicrystal and the perfect crystal, in our DFT code (78 atoms): 343 s on 16 vCPUs (AMD EPYC).", "RPBE single point of the cleaved cell, in our DFT code (78 atoms): 822 s on 16 vCPUs (Intel Xeon)."]}